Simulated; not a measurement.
{"reaction": "WF5 + H → WF4 + HF", "what": "Abstraction in the gas: H takes F from W.", "about": "One reaction of two uncharged molecules in the gas. The first is a precursor for atomic layer or chemical vapour deposition, a fragment of one or the product of its earlier exchanges, and the other a co-reactant, etchant, by-product or radical that it may meet. Such reactions run where doses overlap, and are only analogues of those on a surface. The reaction was listed by rule, so the same pair may react faster in another way, and its molecules may never have been made. Each is taken as a monomer, though some, such as BH3 and many of Al's, dimerise. Formulas show which atoms are joined, and no multiple bonds.", "method": {"program": "PySCF 2.15.1, in Gaussian basis sets with density fitting. Elements beyond Kr have scalar-relativistic core potentials, and lighter ones no relativity.", "search": "The learned potential OrbMol-v2 searched each molecule's shapes, conformers and spins. It sought the path from random guesses with the bonds half made, and by drawing the free molecules together, and followed each saddle down on both sides. Isomers of one complex are taken to interconvert freely.", "structures": "The lowest few forms of each molecule and the lowest path's saddles were relaxed in ωB97X-D3(BJ), in def2-TZVP with def2-SVP on C and H. So were that path's intermediates, and the reactants' complex and the deepest one where the potential binds them by over 34 kJ/mol, in one whole spin. That functional also gave the harmonic vibrations (by finite differences), the dipoles, the Mayer bond orders and the Hirshfeld charges, whose free atoms are spherical, spin-restricted Hartree–Fock ones.", "energies": "Single points on those structures in def2-TZVPD, with no counterpoise correction. ωB97M-V is the main method, and each molecule has the spin that is lowest in it. Open shells are unrestricted, and so is a singlet saddle, pair's complex or molecule with a partly filled d shell, where ωB97X-D3(BJ) finds that lower. Those states were tested for stability only in that functional, from which the others start. The d⁰ molecules of Cr, Ru and Os were tested too, unless a doubt says otherwise, but are taken as open shells only where all four functionals prefer that by 8 kJ/mol or more, since exact exchange favours it. Other singlet molecules are restricted and untested. r²SCAN has no exact exchange, and usually puts barriers too low. Spin–orbit coupling is left out, but for the levels of free O, OH and halogen atoms, which are from separate first-order PBE0 runs in our DFT code.", "CCSD(T)": "On restricted Hartree–Fock orbitals with a frozen core, in def2-TZVPP, plus MP2's change on going to def2-QZVPP. It isn't extrapolated to a complete basis. Transition metals' outer s and p shells, and the d shells of Ga to Br and In to I, are correlated in these valence bases with no counterpoise correction, which overbinds their saddles and complexes (by up to 26 kJ/mol, or 39%, in a few tests in MP2).", "thermal_terms": "Ideal gases at 1 bar, of rigid rotors with unscaled harmonic vibrations, each in one conformer. The entropy of modes under about 100 cm⁻¹ is damped by Grimme's formula. All the methods share these terms.", "rates": "Transition-state theory from the free reactants over each saddle, with Eckart's tunnelling. That is in series with their meeting, as hard spheres 5 Å across, and with the products' parting, by detailed balance with such a meeting (or for a single product, with its falling apart at kT/h). They're forward rates, in the limit of high pressure, with any complex in a steady state. An error of 10 kJ/mol changes one eightfold at 300 °C. The shared entropies' error can be tenfold too, and isn't in the spread."}, "known_errors": ["Against measurements on small molecules, ωB97M-V missed three of our five marks. Its reaction enthalpies are off by 7 kJ/mol on average (8%) in 27 cases with no transition metal, which passed, and by 20 (24%) in 14 with one, which missed. Its 16 rates of abstraction are off threefold on average, which passed. Its 12 other rates are off twentyfold, and their changes between like cases by 106%, which missed. The worst are its only two of transition metals: Ti(NMe2)4 with NH3 is ten million times too slow, for no known reason, and Fe(CO)4 with H2, which changes spin, 20,000 times too fast. Its 20 activation energies are off by 7 kJ/mol (42%), which missed. In that order CCSD(T), which lacks that Ti case, is off by 6%, 16%, elevenfold, eightfold and 21%. Four more cases have no calculated rate. Nearly all the rates are of silanes and germanes, and none is of Mo, W, Ru, Rh or Ir, nor of an exchange between centres, a silylation, an addition to an oxo or a transfer of O.", "In 47 random cases with a rate, most of them small, a separate search from other random starts gave one over ten times higher in 1 (2%), by 300,000 times, and over ten times lower in 2.", "DFT refines only the potential's lowest saddle for a stage, unless that fails. "], "molecules": {"WF5": {"spin": "doublet", "reacting_bonds": ["W–F 1.84 Å, order 1.07"], "charges_e": ["W +0.94"], "dipole_D": 0.72, "symmetry_number": 2}, "H": {"spin": "doublet", "dipole_D": 0.0, "symmetry_number": 1}, "WF4": {"spin": "singlet", "charges_e": ["W +0.69"], "dipole_D": 0.01, "symmetry_number": 4}, "HF": {"spin": "singlet", "reacting_bonds": ["H–F 0.93 Å, order 0.97"], "dipole_D": 1.9, "symmetry_number": 1}}, "reaction_enthalpy_at_298_K_kJ_mol": {"ωB97M-V": -117.5, "PW6B95-D3(BJ)": -107.0, "PBE0-D3(BJ)": -92.4, "r²SCAN-D4": -79.4, "CCSD(T)": -125.9, "range": "46.5 kJ/mol, 45% of their mean size", "signs": "agree"}, "of_which_zero_point_kJ_mol": 19.4, "reaction_entropy_at_298_K_J_mol_K": 17.1, "ωB97M-V_reaction_free_energy_at_1_bar_kJ_mol": {"100 °C": -124.0, "200 °C": -125.7, "300 °C": -127.2, "400 °C": -128.5}, "paths": [{"whole_spin": "singlet", "tries": 176, "path": "The lowest that one search found. A lower one may exist.", "another_search": "Those tries were in two searches, and the other's path is 8.8 powers of ten slower at 300 °C in ωB97M-V.", "stages": [{"saddle_between": "the reactants' complex and the products' complex, by descents in DFT", "imaginary_mode_cm-1": "1005i", "enthalpy_over_the_free_reactants_at_298_K_kJ_mol": {"ωB97M-V": -60.0, "PW6B95-D3(BJ)": -60.8, "PBE0-D3(BJ)": -56.3, "r²SCAN-D4": -70.0, "CCSD(T)": -69.1, "range": "13.7 kJ/mol, 22% of their mean size", "signs": "agree"}, "of_which_zero_point_kJ_mol": 17.6, "entropy_at_298_K_J_mol_K": -120.8, "parting": ["W–F 2.15 Å, order 0.48"], "forming": ["H–F 1.16 Å, order 0.41"], "other_bonds_between_the_two": ["W–H 1.80 Å, order 0.58"], "charge_on_the_first_reactants_atoms_e": -0.09, "structure_Å": "W 0.00 0.00 0.00; F 1.60 0.03 0.88; F -1.04 0.71 1.36; F -0.59 -1.67 1.23; F 0.78 0.98 -1.35; F -1.37 -0.43 -1.14; H 0.08 -1.78 0.28"}], "lowest_complexes_found": [{"what": "the reactants' complex", "enthalpy_over_the_free_reactants_at_298_K_kJ_mol": {"ωB97M-V": -198.7, "PW6B95-D3(BJ)": -202.0, "PBE0-D3(BJ)": -197.9, "r²SCAN-D4": -225.5, "range": "27.6 kJ/mol, 13% of their mean size", "signs": "agree"}, "entropy_at_298_K_J_mol_K": -119.9, "parting": ["W–F 1.84 Å, order 1.08"], "forming": ["H–F 2.24 Å, order 0.00"], "other_bonds_between_the_two": ["W–H 1.71 Å, order 0.95"], "charge_on_the_first_reactants_atoms_e": 0.06}]}], "rates": {"°C": [100, 200, 300, 400], "log10_rate_constant_cm3_per_molecule_and_s": {"ωB97M-V": [-8.7, -8.6, -8.6, -8.6], "PW6B95-D3(BJ)": [-8.7, -8.6, -8.6, -8.6], "PBE0-D3(BJ)": [-8.7, -8.6, -8.6, -8.6], "r²SCAN-D4": [-8.7, -8.6, -8.6, -8.5], "CCSD(T)": [-8.7, -8.6, -8.6, -8.5], "range": [0.0, 0.0, 0.0, 0.1]}, "ωB97M-V_log10_chance_per_collision": [0.0, 0.0, 0.0, -0.1], "ωB97M-V_limited_at_300_°C_by": "the reactants' meeting, so this is only a ceiling, and the need to line up can make the real rate far lower", "ωB97M-V_tunnelling_factor_at_the_highest_saddle": [1.0, 1.0, 1.0, 1.0]}, "doubts": ["An open 5d shell has strong spin–orbit coupling, which is left out, and can move these energies by tens of kJ/mol.", "Some of these results are doubtful; see the notes after them."], "notes_on_the_results": {"doubts": ["Its highest saddle lies below the free reactants in electronic energy, where transition-state theory overstates the rate. No barrier was sought on the way into the complex before it."]}, "run_times": ["search over shapes, conformers and spins, with the learned potential OrbMol-v2, 3 runs (2 to 6 atoms): 12 to 16 s each on 4 vCPUs (AMD EPYC, Intel Xeon).", "ωB97X-D3(BJ) relaxations and vibrations, and single points in four functionals, in PySCF, 2 runs (5 to 6 atoms): 508 to 1,603 s each on 16 vCPUs (AMD EPYC).", "ωB97X-D3(BJ) relaxations and vibrations, and single points in four functionals, in PySCF, 2 runs (1 to 2 atoms): 3 to 10 s each on 4 vCPUs (AMD EPYC).", "search for a reaction's path, with the learned potential OrbMol-v2, 2 runs (7 atoms): 127 to 303 s each on 16 vCPUs (AMD EPYC).", "ωB97X-D3(BJ) single points along a path, and a saddle search from its top, in PySCF (7 atoms): 2,286 s on 8 vCPUs (AMD EPYC).", "ωB97X-D3(BJ) relaxation of a complex, its vibrations, and single points in four functionals, in PySCF (7 atoms): 404 s on 8 vCPUs (AMD EPYC).", "ωB97X-D3(BJ) saddle search and vibrations, and single points in four functionals, in PySCF (7 atoms): 642 s on 8 vCPUs (AMD EPYC).", "CCSD(T) in a triple-zeta basis, and MP2 in that and a quadruple-zeta one, in PySCF, 2 runs (5 to 7 atoms): 249 to 1,007 s each on 8 vCPUs (AMD EPYC).", "CCSD(T) in a triple-zeta basis, and MP2 in that and a quadruple-zeta one, in PySCF (6 atoms): 1,943 s on 16 vCPUs (Intel Xeon).", "CCSD(T) in a triple-zeta basis, and MP2 in that and a quadruple-zeta one, in PySCF, 2 runs (1 to 2 atoms): 2 to 4 s each on 4 vCPUs (AMD EPYC)."]}